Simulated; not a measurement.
{"formula": "FrRa2Nb3O10", "space_group": "P4/mmm", "property": "Bader charges", "method": {"name": "r²SCAN, with Bader's analysis of the density", "program": "our DFT code", "known_error": "In our tests on over 100 crystals, our DFT code's and VASP's mean charges of an element differed by 0.01 e in the median, and by about 0.3 e at most, in perchlorates, where our DFT code's match a calculation with all the electrons."}, "notes": ["Sites are numbered by element in the order of the structure's list, and are given only where an element's atoms differ by 0.05 e or more.", "A Bader charge is not an oxidation state: in a salt it's usually smaller, and in an alloy it also counts how the atoms share the space.", "Our own script averages the atoms' charges, and gives any maximum of the density on a bond between two like atoms of a non-metal or metalloid to those atoms.", "The values leave out spin–orbit coupling.", "The remaining notes are on the crystal's structure and ground state.", "Nearly all the compounds of Fr and Ra from which the hull is built are copies of like elements' compounds, so a missing competing phase is likelier than usual.", "The gap in r²SCAN is typically 20 to 30% too narrow, by our tests.", "With spin–orbit coupling a gap in r²SCAN is usually too narrow, so it needn't be nearer the real one than the gap without."], "values": {"mean_charges_e": {"Fr": 0.92, "Ra": 1.63, "Nb": 2.8, "O": -1.26}, "charges_of_unlike_sites_e": {"Nb1": 2.84, "Nb2": 2.78, "O1": -1.3, "O2": -1.07, "O3": -1.34, "O4": -1.29}, "mean_basin_volumes_Å3": {"Fr": 37.6, "Ra": 23.6, "Nb": 9.7, "O": 14.6}}, "structure": {"cell": {"a": 3.99, "c": 16.306}, "sites": [["Fr", "1a", 0, 0, 0], ["Ra", "2g", 0, 0, 0.3567], ["Nb", "1d", 0.5, 0.5, 0.5], ["Nb", "2h", 0.5, 0.5, 0.2058], ["O", "2e", 0, 0.5, 0.5], ["O", "2h", 0.5, 0.5, 0.0986], ["O", "2h", 0.5, 0.5, 0.3792], ["O", "4i", 0, 0.5, 0.2302]], "relaxed_in": "r²SCAN", "starting_structure": "a guess, made by putting other elements into another crystal's structure, with its cell estimated from like compounds, by learned potentials and a fit to DFT's volumes"}, "ground_state": {"method": "r²SCAN", "program": "our DFT code", "energy_above_hull_meV_per_atom": 7, "magnetic_order": "none"}, "run_times": {"this_property": ["Our DFT code, r²SCAN single point with Bader charges (16 atoms, 196 k-points): 35 s on 4 vCPUs (Intel Xeon)."]}}